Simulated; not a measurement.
{"formula": "Ba3InCmS6", "space_group": "R-3c", "property": "magnetic ground state among collinear orders", "method": {"name": "r²SCAN+rVV10", "program": "dft", "known_error": "On compounds of Ce, Yb and the actinides in our tests, it told rightly whether a magnet has a net moment or is an antiferromagnet in 29 of 41, and gave moments to 30 of 43 that have no magnetic order."}, "notes": ["The moments are spins alone, and a site's is that within a sphere whose radius is about 0.4 of its atom's shortest bond.", "The values with spin–orbit coupling rest on a further run, with no atom moved and the spins started along c. All the others leave it out.", "Nearly all the compounds of Cm from which the hull is built are copies of like elements' compounds, so a missing competing phase is likelier than usual.", "The gap in r²SCAN+rVV10 is typically 20 to 30% too narrow, by our tests."], "caution": "Some of these results are doubtful; see the notes after them.", "structure": {"cell": {"a": 12.116, "c": 13.904}, "sites": [["Ba", "18e", 0.3802, 0, 0.25], ["In", "6b", 0, 0, 0], ["Cm", "6a", 0, 0, 0.25], ["S", "36f", 0.0274, 0.1848, 0.3846]], "relaxed_in": "r²SCAN+rVV10", "starting_structure": "a guess, made by putting other elements into another crystal's structure, with its cell estimated from like compounds, by learned potentials and a fit to DFT's volumes"}, "values": {"magnetic_order": "antiferromagnetic", "kind_of_order_is_decided_in_this_method": false, "net_moment_μB_per_formula_unit": 0.0, "site_moments_μB": {"Cm": [6.7, -6.7]}, "with_spin_orbit": {"sizes_of_spin_moments_μB": {"Cm": 6.53}}, "without_it_on_the_same_k_points": {"sizes_of_spin_moments_μB": {"Cm": 6.7}}, "list_of_orders": [{"order": "spins opposed in none of the Cm–Cm pairs at 6.95 Å and 2/3 at 7.37 Å", "energy_meV_per_magnetic_atom": -0.2}, {"order": "the ground state's order (spins opposed in all of the Cm–Cm pairs at 6.95 Å and all at 7.37 Å)", "energy_meV_per_magnetic_atom": -0.1}, {"order": "spins opposed in half of the Cm–Cm pairs at 6.95 Å and half at 7.37 Å", "energy_meV_per_magnetic_atom": -0.1}, {"order": "spins opposed in all of the Cm–Cm pairs at 6.95 Å and 1/3 at 7.37 Å", "energy_meV_per_magnetic_atom": -0.1}, {"order": "parallel spins", "energy_meV_per_magnetic_atom": 0}]}, "ground_state": {"method": "r²SCAN+rVV10", "program": "dft", "energy_above_hull_meV_per_atom": 0}, "notes_on_the_results": {"notes": ["By their coarse meshes of k-points, the list's energies can be several meV off.", "The lowest orders that were compared lie within 1 meV per magnetic atom of each other, so in this method the crystal would order only below about 10 K, if at all, unless other pairs of spins couple more strongly.", "The magnetic order is undecided, since the lowest states are too close to rank with confidence. One of them has a net moment of 7.0 μB per formula unit, and the values are for another. Spins are opposed in all of the Cm–Cm pairs at 6.95 Å and in all at 7.37 Å. The spins form alternating (101) layers, 4.2 Å apart. With its spins parallel, the net moment is 7.00 μB per formula unit, which counts the spin outside the spheres too.", "This is the lowest state found from five collinear starts. The list's distances and energies, per Cm, are from rougher runs with fewer k-points, on the structure relaxed from parallel spins. With the full k-points, and relaxed only where that promised a gain, this state lies 0.1 meV per Cm below parallel spins. Relaxing this order promised next to no gain, so its structure is the one to which the parallel start relaxed. The order that is lowest in the list has no final run to set against this one, so the pattern of the opposed spins is in doubt. In the rougher runs, an opposed order at −0.1 meV per Cm has a gap in r²SCAN+rVV10 that is 0.12 eV wider than parallel spins'."]}}